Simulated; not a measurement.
{"formula": "Y3AlVS7", "space_group": "P6_3", "property": "phonon spectrum", "method": {"name": "harmonic phonons by finite displacements in r²SCAN", "program": "The DFT code for the forces and phonopy 4.13 for the interpolation, with our own scripts for the force constants and sums", "known_error": "In our tests of r²SCAN on magnetic insulators, mostly with a U, the highest optical frequency at Γ, without any longitudinal shift, was typically 1% from the measured one and at worst 35% (17 crystals), and the entropy, which lacks the spins' part, up to 22% too low (4)."}, "notes": ["The force constants are from frozen waves at 4 distinct wavevectors, on a superlattice that is at least 12 Å across.", "The LO–TO splitting is from Born charges and ε∞ found by perturbation theory with PBEsol+U, on the crystal as relaxed in PBEsol+U, with a U of 2.4 eV on V, so the longitudinal modes and the highest frequency are less sure than the rest.", "The optical frequencies at Γ are without the shift of the longitudinal modes.", "The sums over the modes are given whether or not the crystal survives to each temperature, and leave out anharmonicity, thermal expansion and the spins' part.", "An instability between the calculated wavevectors could be missed, as could a weak one to a uniform strain.", "The Debye temperature is that of a Debye spectrum with the same mean frequency, and can lie far from the usual one, which rests on the sound waves.", "The dispersion's lines are in the reciprocal axes of the conventional cell, and run from Γ up to the wave that doubles the primitive cell. A point with * is interpolated, which is least sure for the lowest branches, and can make a real mode imaginary. At ζ = 0 the longitudinal modes have their shift for that direction.", "The remaining notes are on the crystal's structure and ground state.", "r²SCAN can choose the wrong magnetic order, or give one to a crystal that really has none."], "caution": "The crystal's structure or ground state is in some doubt; see the notes after the results.", "values": {"has_imaginary_modes": false, "highest_frequency_cm-1": 496, "optical_frequencies_at_gamma_cm-1": [64, 89, 90, 90, 104, 104, 113, 113, 113, 115, 117, 117, 122, 122, 138, 138, 157, 157, 165, 165, 165, 176, 178, 178, 178, 182, 191, 200, 210, 210, 219, 219, 227, 231, 236, 236, 237, 237, 240, 244, 244, 245, 245, 253, 253, 259, 259, 269, 276, 276, 278, 278, 278, 279, 299, 299, 300, 310, 314, 316, 316, 365, 369, 442, 442, 458, 458, 479, 484], "highest_longitudinal_frequency_at_gamma_cm-1": 495, "frequencies_at_zone_boundary_cm-1": {"M": [54, 55, 60, 66, 84, 87, 92, 96, 98, 100, 104, 111, 112, 119, 120, 126, 129, 131, 147, 156, 158, 162, 167, 174, 178, 178, 179, 182, 189, 192, 199, 200, 208, 210, 218, 222, 229, 232, 235, 238, 238, 239, 246, 248, 249, 252, 255, 256, 258, 268, 271, 275, 277, 278, 281, 282, 298, 300, 305, 307, 312, 313, 316, 318, 366, 367, 443, 453, 458, 462, 480, 482], "A": [70, 70, 77, 77, 81, 81, 91, 91, 91, 91, 120, 120, 122, 122, 127, 127, 143, 143, 148, 148, 150, 150, 164, 164, 165, 165, 169, 169, 179, 179, 208, 208, 213, 213, 220, 220, 229, 229, 237, 237, 240, 240, 246, 246, 252, 252, 259, 259, 259, 259, 270, 270, 282, 282, 287, 287, 292, 292, 297, 297, 308, 308, 324, 324, 373, 373, 450, 450, 450, 450, 494, 494], "L": [71, 71, 81, 81, 86, 86, 91, 91, 99, 99, 106, 106, 118, 118, 131, 131, 139, 139, 147, 147, 154, 154, 162, 162, 166, 166, 170, 170, 191, 191, 206, 206, 210, 210, 219, 219, 226, 226, 231, 231, 240, 240, 248, 248, 251, 251, 259, 259, 264, 264, 267, 267, 279, 279, 290, 290, 293, 293, 299, 299, 310, 310, 319, 319, 373, 373, 450, 450, 451, 451, 492, 492]}, "dispersion_cm-1": {"(ζ, 0, 0)": {"ζ = 0": [0, 0, 0, 64, 89, 90, 90, 104, 105, 113, 113, 113, 115, 117, 122, 122, 122, 138, 138, 157, 157, 165, 165, 176, 178, 178, 178, 180, 182, 191, 200, 210, 210, 219, 220, 227, 231, 236, 237, 237, 240, 241, 244, 245, 245, 246, 253, 253, 259, 269, 275, 276, 276, 277, 278, 279, 299, 299, 299, 308, 310, 314, 316, 318, 365, 369, 442, 457, 458, 458, 479, 484], "ζ = 1/4*": [32, 34, 50, 66, 85, 89, 92, 93, 100, 105, 109, 114, 116, 119, 119, 124, 125, 139, 144, 156, 158, 164, 166, 175, 177, 178, 180, 182, 185, 189, 200, 207, 208, 216, 219, 225, 227, 233, 236, 237, 239, 242, 245, 247, 248, 249, 254, 255, 257, 270, 272, 275, 277, 278, 280, 281, 297, 300, 303, 307, 310, 314, 316, 318, 365, 368, 442, 455, 458, 461, 479, 483], "ζ = 1/2": [54, 55, 60, 66, 84, 87, 92, 96, 98, 100, 104, 111, 112, 119, 120, 126, 129, 131, 147, 156, 158, 162, 167, 174, 178, 178, 179, 182, 189, 192, 199, 200, 208, 210, 218, 222, 229, 232, 235, 238, 238, 239, 246, 248, 249, 252, 255, 256, 258, 268, 271, 275, 277, 278, 281, 282, 298, 300, 305, 307, 312, 313, 316, 318, 366, 367, 443, 453, 458, 462, 480, 482]}, "(ζ, ζ, 0)": {"ζ = 0": [0, 0, 0, 64, 89, 90, 90, 104, 105, 113, 113, 113, 115, 117, 122, 122, 122, 138, 138, 157, 157, 165, 165, 176, 178, 178, 178, 180, 182, 191, 200, 210, 210, 219, 220, 227, 231, 236, 237, 237, 240, 241, 244, 245, 245, 246, 253, 253, 259, 269, 275, 276, 276, 277, 278, 279, 299, 299, 299, 308, 310, 314, 316, 318, 365, 369, 442, 457, 458, 458, 479, 484], "ζ = 1/3*": [58, 65, 65, 66, 79, 79, 91, 91, 101, 104, 104, 105, 121, 121, 122, 123, 130, 130, 139, 157, 162, 162, 172, 172, 174, 176, 176, 182, 193, 193, 198, 202, 202, 211, 220, 220, 229, 235, 235, 235, 238, 238, 242, 250, 250, 251, 255, 255, 262, 271, 271, 275, 275, 276, 282, 282, 296, 304, 304, 305, 311, 316, 316, 317, 366, 366, 443, 456, 456, 462, 481, 481], "ζ = 1/2": [54, 55, 60, 66, 84, 87, 92, 96, 98, 100, 104, 111, 112, 119, 120, 126, 129, 131, 147, 156, 158, 162, 167, 174, 178, 178, 179, 182, 189, 192, 199, 200, 208, 210, 218, 222, 229, 232, 235, 238, 238, 239, 246, 248, 249, 252, 255, 256, 258, 268, 271, 275, 277, 278, 281, 282, 298, 300, 305, 307, 312, 313, 316, 318, 366, 367, 443, 453, 458, 462, 480, 482]}, "(0, 0, ζ)": {"ζ = 0": [0, 0, 0, 64, 89, 90, 90, 104, 104, 113, 113, 113, 117, 117, 121, 122, 122, 138, 138, 157, 157, 165, 165, 165, 178, 178, 178, 182, 182, 197, 210, 210, 213, 219, 219, 227, 231, 236, 236, 237, 237, 240, 244, 244, 245, 245, 253, 253, 259, 259, 276, 276, 277, 277, 278, 278, 284, 299, 299, 299, 314, 316, 316, 330, 367, 369, 442, 442, 458, 458, 484, 495], "ζ = 1/4*": [43, 45, 69, 75, 82, 87, 87, 95, 96, 104, 104, 113, 120, 121, 124, 125, 137, 142, 145, 158, 159, 159, 165, 165, 166, 169, 171, 176, 183, 186, 208, 210, 214, 217, 220, 220, 228, 231, 234, 237, 239, 243, 245, 247, 251, 252, 255, 256, 257, 261, 271, 273, 273, 276, 279, 288, 290, 295, 296, 308, 310, 310, 319, 327, 371, 371, 444, 445, 455, 456, 488, 496], "ζ = 1/2": [70, 70, 77, 77, 81, 81, 91, 91, 91, 91, 120, 120, 122, 122, 127, 127, 143, 143, 148, 148, 150, 150, 164, 164, 165, 165, 169, 169, 179, 179, 208, 208, 213, 213, 220, 220, 229, 229, 237, 237, 240, 240, 246, 246, 252, 252, 259, 259, 259, 259, 270, 270, 282, 282, 287, 287, 292, 292, 297, 297, 308, 308, 324, 324, 373, 373, 450, 450, 450, 450, 494, 494]}}, "density_of_states": {"bin_width_cm-1": 25, "percent_of_modes": [0, 1, 4, 8, 9, 5, 10, 5, 8, 11, 11, 9, 7, 0, 3, 0, 0, 2, 4, 3]}, "mean_frequency_cm-1": 224, "mean_frequency_by_element_cm-1": {"Y": 135, "Al": 343, "V": 213, "S": 247}, "debye_temperature_of_the_mean_frequency_K": 431, "widest_gap_cm-1": 69, "branch_groups": [{"branches": 64, "range_cm-1": [0, 330], "kinetic_energy_percent": {"S": 59, "Y": 28}}, {"branches": 2, "range_cm-1": [365, 373], "kinetic_energy_percent": {"S": 98}}, {"branches": 4, "range_cm-1": [442, 462], "kinetic_energy_percent": {"Al": 56, "S": 43}}, {"branches": 2, "range_cm-1": [479, 496], "kinetic_energy_percent": {"Al": 62, "S": 38}}], "zero_point_energy_meV_per_atom": 41.7, "vibrational_free_energy_meV_per_atom": {"50 K": 41, "100 K": 39, "200 K": 25, "298 K": 1, "600 K": -113, "1000 K": -323}, "vibrational_entropy_J_per_K_mol_atoms": {"50 K": 2.0, "100 K": 7.7, "200 K": 19.0, "298 K": 27.4, "600 K": 43.8, "1000 K": 56.3}, "isochoric_heat_capacity_J_per_K_mol_atoms": {"50 K": 4.6, "100 K": 12.3, "200 K": 19.8, "298 K": 22.3, "600 K": 24.2, "1000 K": 24.7}, "isochoric_specific_heat_at_298_K_J_per_g_K": 0.47, "mean_on_site_force_constant_N_per_m": {"Y": 116, "Al": 222, "V": 152, "S": 130}, "rms_displacement_along_one_axis_at_298_K_Å": {"Y": 0.089, "Al": 0.086, "V": 0.078, "S": 0.086}, "rms_displacement_along_one_axis_at_0_K_Å": {"Y": 0.041, "Al": 0.05, "V": 0.043, "S": 0.05}, "rms_displacement_by_axis_at_298_K_Å": {"Y": {"c": 0.088, "perpendicular to c": 0.09}, "Al": {"c": 0.076, "perpendicular to c": 0.091}, "V": {"c": 0.078, "perpendicular to c": 0.079}, "S": {"c": 0.085, "perpendicular to c": 0.087}}}, "structure": {"cell": {"a": 9.629, "c": 6.156}, "sites": [["Y", "6c", 0.1535, 0.3789, 0], ["Al", "2b", "1/3", "2/3", 0.4254], ["V", "2a", 0, 0, 0.3406], ["S", "2b", "1/3", "2/3", 0.788], ["S", "6c", 0.0919, 0.5712, 0.2707], ["S", "6c", 0.1029, 0.2365, 0.5932]], "relaxed_in": "r²SCAN", "starting_structure": "a guess, made by putting other elements into another crystal's structure, and relaxing or resizing it with learned potentials"}, "ground_state": {"method": "r²SCAN", "program": "dft", "energy_above_hull_meV_per_atom": 0, "magnetic_order": "antiferromagnetic"}, "notes_on_the_results": {"notes": ["The zone's boundary is listed only where a wave doubles the cell. The softest mode there has 58% of its kinetic energy on Y and 31% on S, and moves the atoms mostly perpendicular to c. Y moves furthest.", "The forces are those of its calculated antiferromagnetic order at 0 K.", "The remaining notes are on the crystal's structure and ground state.", "Without a U, the gap in r²SCAN of a compound with moments on an open d shell can be several times too narrow."]}, "run_times": {"this_property": ["r²SCAN single point, 109 runs (spin-polarised): from 23 s (24 atoms, 72 k-points) to 2.2 min (48 atoms, 36 k-points) on 16 vCPUs (AMD EPYC), summing to 2.6 h.", "PBEsol+U single point (24 atoms, 36 k-points, spin-polarised): 35 s on 4 vCPUs (AMD EPYC).", "PBEsol+U single point (24 atoms, 96 k-points, spin-polarised): 17 s on 16 vCPUs (AMD EPYC).", "PBEsol+U relaxation (24 atoms, 36 k-points, spin-polarised, 7 steps): 23 s on 16 vCPUs (AMD EPYC).", "PBEsol+U single point with band energies, 3 runs (24 atoms, 96 k-points, spin-polarised): from 41 s (bands at 60 k-points) to 67 s (bands at 84 k-points) on 16 vCPUs (AMD EPYC), summing to 2.5 min.", "PBEsol+U DFPT permittivity and Born charges with their ground state (24 atoms, 45 k-points, further k-points of its own for the field's response, spin-polarised): 88 s on 16 vCPUs (AMD EPYC).", "phonopy, phonon spectrum and thermal properties from given force constants (24 atoms): 12 s on 4 vCPUs (Intel Xeon).", "phonopy, phonon density of states from given force constants (24 atoms): 5 s on 4 vCPUs (Intel Xeon).", "phonopy, phonon dispersion from given force constants (24 atoms): 2 s on 4 vCPUs (Intel Xeon).", "Together these used 42 vCPU-hours."]}}